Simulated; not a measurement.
{"series": "Wet etching by HF₂⁻, with 3 further water molecules: Si(OH)–SiH₃, with SiH₃ or GeH₃ on the centre", "what_changes": "the number of GeH₃ groups on the centre", "about": "These values are gathered from the members' own records, and the series may have further members that aren't given here. A pair of members is compared in the methods that have both. The methods disagree on it if two put it in opposite orders, each by more than any stated margin, and it's otherwise too close to tell if one is within that margin. Signs are counted likewise. A percentage is null where the mean size is within the margin. Agreement between methods doesn't show that they're right.", "quantities": [{"quantity": "the free-energy barrier at 25 °C, in kJ/mol, as the largest rise from the separate reactants, their complex or an intermediate", "methods_and_checks": ["Each cluster is a free molecule, whose name gives the bond that breaks after a dash, or as atoms 1 and 2 of its SMILES, and one step's rate isn't a film's etch rate. The functionals' values are def2-TZVPD single points by PySCF 2.15.1, in SMD water unless another continuum is named, on B3LYP-D4's structures, which a learned potential proposed, and with B3LYP-D4's vibrations. Any CCSD(T) is Psi4 1.11's DLPNO, with MP2's correction to the basis limit and ωB97M-V's solvation. The separate reactants are the cluster alone, and the etchant with its waters, each at 1 mol/L but for water, which is pure. Every method's barrier is along the path whose top is the lowest found by ωB97M-V, though it may start from a minimum beside that path, and every method's highest free energy is on that same path, which needn't be the lowest by the other methods. These calculations missed their check against measurements. ωB97M-V's barriers are 13 kJ/mol (17%) off on average for molecules in water, and order 49 of 53 clearly different pairs rightly, but its differences are about as far off as the measured ones are large. Against films' etch rates it's 27 kJ/mol (30%) off for Si, Ge and their compounds, and 44 (54%) too low for metals' oxides. It orders only 24 of 35 clear pairs of films rightly, and wrongly makes nitride faster than silica in dilute HF, and Ge slower than Si in H₂O₂."], "members": [{"member": "Si(SiH₃)₂(OH)–SiH₃", "note": "Associative. Its record lists a doubt.", "ωB97M-V": 84.1, "PBE0-D3(BJ)": 88.1, "r²SCAN-D4": 81.4, "LC-ωPBE-D3(BJ)": 107.4, "CCSD(T)": 97.8, "ωB97M-V in C-PCM": 77.3}, {"member": "Si(GeH₃)(SiH₃)(OH)–SiH₃", "note": "Associative. Its record lists a doubt.", "ωB97M-V": 80.0, "PBE0-D3(BJ)": 85.4, "r²SCAN-D4": 76.8, "LC-ωPBE-D3(BJ)": 103.0, "ωB97M-V in C-PCM": 74.2}, {"member": "Si(GeH₃)₂(OH)–SiH₃", "note": "Associative. Its record lists a doubt.", "ωB97M-V": 84.4, "PBE0-D3(BJ)": 87.1, "r²SCAN-D4": 81.7, "LC-ωPBE-D3(BJ)": 106.5, "ωB97M-V in C-PCM": 79.0}], "agreement": {"margin": 4.0, "all methods": {"on_each_member's_sign": {"agree": 3, "disagree": 0}, "on_each_pair's_order": {"agree": 0, "disagree": 0, "too_close_to_tell": 3}}, "PBE0-D3(BJ) against ωB97M-V": {"on_each_member's_sign": {"agree": 3, "disagree": 0}, "on_each_pair's_order": {"agree": 0, "disagree": 0, "too_close_to_tell": 3}, "mean_difference": 4.03, "mean_absolute_difference_as_percent_of_the_mean_size": 4.9, "mean_absolute_difference_in_changes_between_members_as_percent_of_their_mean_size": null}, "r²SCAN-D4 against ωB97M-V": {"on_each_member's_sign": {"agree": 3, "disagree": 0}, "on_each_pair's_order": {"agree": 2, "disagree": 0, "too_close_to_tell": 1}, "mean_difference": -2.87, "mean_absolute_difference_as_percent_of_the_mean_size": 3.5, "mean_absolute_difference_in_changes_between_members_as_percent_of_their_mean_size": null}, "LC-ωPBE-D3(BJ) against ωB97M-V": {"on_each_member's_sign": {"agree": 3, "disagree": 0}, "on_each_pair's_order": {"agree": 1, "disagree": 0, "too_close_to_tell": 2}, "mean_difference": 22.8, "mean_absolute_difference_as_percent_of_the_mean_size": 27.5, "mean_absolute_difference_in_changes_between_members_as_percent_of_their_mean_size": null}, "ωB97M-V in C-PCM against ωB97M-V": {"on_each_member's_sign": {"agree": 3, "disagree": 0}, "on_each_pair's_order": {"agree": 1, "disagree": 0, "too_close_to_tell": 2}, "mean_difference": -6.0, "mean_absolute_difference_as_percent_of_the_mean_size": 7.2, "mean_absolute_difference_in_changes_between_members_as_percent_of_their_mean_size": null}}}, {"quantity": "the path's highest free energy above the separate reactants at 25 °C, in kJ/mol", "methods_and_checks": ["Each cluster is a free molecule, whose name gives the bond that breaks after a dash, or as atoms 1 and 2 of its SMILES, and one step's rate isn't a film's etch rate. The functionals' values are def2-TZVPD single points by PySCF 2.15.1, in SMD water unless another continuum is named, on B3LYP-D4's structures, which a learned potential proposed, and with B3LYP-D4's vibrations. Any CCSD(T) is Psi4 1.11's DLPNO, with MP2's correction to the basis limit and ωB97M-V's solvation. The separate reactants are the cluster alone, and the etchant with its waters, each at 1 mol/L but for water, which is pure. Every method's barrier is along the path whose top is the lowest found by ωB97M-V, though it may start from a minimum beside that path, and every method's highest free energy is on that same path, which needn't be the lowest by the other methods. These calculations missed their check against measurements. ωB97M-V's barriers are 13 kJ/mol (17%) off on average for molecules in water, and order 49 of 53 clearly different pairs rightly, but its differences are about as far off as the measured ones are large. Against films' etch rates it's 27 kJ/mol (30%) off for Si, Ge and their compounds, and 44 (54%) too low for metals' oxides. It orders only 24 of 35 clear pairs of films rightly, and wrongly makes nitride faster than silica in dilute HF, and Ge slower than Si in H₂O₂."], "members": [{"member": "Si(SiH₃)₂(OH)–SiH₃", "ωB97M-V": 84.1, "PBE0-D3(BJ)": 88.1, "r²SCAN-D4": 81.4, "LC-ωPBE-D3(BJ)": 107.4, "CCSD(T)": 97.8, "ωB97M-V in C-PCM": 77.3}, {"member": "Si(GeH₃)(SiH₃)(OH)–SiH₃", "ωB97M-V": 80.0, "PBE0-D3(BJ)": 85.4, "r²SCAN-D4": 76.8, "LC-ωPBE-D3(BJ)": 103.0, "ωB97M-V in C-PCM": 74.2}, {"member": "Si(GeH₃)₂(OH)–SiH₃", "ωB97M-V": 84.4, "PBE0-D3(BJ)": 87.1, "r²SCAN-D4": 81.7, "LC-ωPBE-D3(BJ)": 106.5, "ωB97M-V in C-PCM": 79.0}], "agreement": {"margin": 4.0, "all methods": {"on_each_member's_sign": {"agree": 3, "disagree": 0}, "on_each_pair's_order": {"agree": 0, "disagree": 0, "too_close_to_tell": 3}}, "PBE0-D3(BJ) against ωB97M-V": {"on_each_member's_sign": {"agree": 3, "disagree": 0}, "on_each_pair's_order": {"agree": 0, "disagree": 0, "too_close_to_tell": 3}, "mean_difference": 4.03, "mean_absolute_difference_as_percent_of_the_mean_size": 4.9, "mean_absolute_difference_in_changes_between_members_as_percent_of_their_mean_size": null}, "r²SCAN-D4 against ωB97M-V": {"on_each_member's_sign": {"agree": 3, "disagree": 0}, "on_each_pair's_order": {"agree": 2, "disagree": 0, "too_close_to_tell": 1}, "mean_difference": -2.87, "mean_absolute_difference_as_percent_of_the_mean_size": 3.5, "mean_absolute_difference_in_changes_between_members_as_percent_of_their_mean_size": null}, "LC-ωPBE-D3(BJ) against ωB97M-V": {"on_each_member's_sign": {"agree": 3, "disagree": 0}, "on_each_pair's_order": {"agree": 1, "disagree": 0, "too_close_to_tell": 2}, "mean_difference": 22.8, "mean_absolute_difference_as_percent_of_the_mean_size": 27.5, "mean_absolute_difference_in_changes_between_members_as_percent_of_their_mean_size": null}, "ωB97M-V in C-PCM against ωB97M-V": {"on_each_member's_sign": {"agree": 3, "disagree": 0}, "on_each_pair's_order": {"agree": 1, "disagree": 0, "too_close_to_tell": 2}, "mean_difference": -6.0, "mean_absolute_difference_as_percent_of_the_mean_size": 7.2, "mean_absolute_difference_in_changes_between_members_as_percent_of_their_mean_size": null}}}]}